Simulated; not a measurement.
{"formula": "BaNbO2(AsO4)", "space_group": "P2_1/c", "property": "Bader charges", "method": {"name": "r²SCAN, with Bader's analysis of the density", "program": "our DFT code", "known_error": "In our tests on over 100 crystals, our DFT code's and VASP's mean charges of an element differed by 0.01 e in the median, and by about 0.3 e at most, in perchlorates, where our DFT code's match a calculation with all the electrons."}, "notes": ["Sites are numbered by element in the order of the structure's list, and are given only where an element's atoms differ by 0.05 e or more.", "A Bader charge is not an oxidation state: in a salt it's usually smaller, and in an alloy it also counts how the atoms share the space.", "Our own script averages the atoms' charges, and gives any maximum of the density on a bond between two like atoms of a non-metal or metalloid to those atoms.", "The remaining notes are on the crystal's structure and ground state.", "In a wide-gap oxide of Ti, V, Nb, Ta, Mo or W, the gap in r²SCAN is typically 0 to 15% below the measured edge of absorption, by our tests."], "structure": {"cell": {"a": 5.97, "b": 10.432, "c": 9.033, "beta": 91.77}, "sites": [["Ba", "4e", 0.1283, 0.1959, 0.4267], ["Nb", "4e", 0.3489, 0.5955, 0.4095], ["As", "4e", 0.3388, 0.6046, 0.7884], ["O", "4e", 0.0851, 0.6491, 0.3356], ["O", "4e", 0.1224, 0.5677, 0.8898], ["O", "4e", 0.2574, 0.6592, 0.6167], ["O", "4e", 0.3299, 0.0749, 0.9665], ["O", "4e", 0.4881, 0.0352, 0.2756], ["O", "4e", 0.4924, 0.2205, 0.6357]], "relaxed_in": "r²SCAN", "starting_structure": "a guess, made by putting other elements into another crystal's structure, and relaxing or resizing it with learned potentials"}, "values": {"mean_charges_e": {"Ba": 1.71, "Nb": 2.81, "As": 2.83, "O": -1.22}, "charges_of_unlike_sites_e": {"O1": -1.12, "O2": -1.26, "O3": -1.26, "O4": -1.19, "O5": -1.25, "O6": -1.27}, "mean_basin_volumes_Å3": {"Ba": 25.3, "Nb": 9.5, "As": 7.6, "O": 16.4}}, "ground_state": {"method": "r²SCAN", "program": "our DFT code", "energy_above_hull_meV_per_atom": 0, "magnetic_order": "none"}, "run_times": {"this_property": ["Our DFT code, r²SCAN single point with Bader charges (36 atoms, 64 k-points): 22 s on 16 vCPUs (AMD EPYC)."]}}